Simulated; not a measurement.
{"material": "Pa-3 RuTe₂(110) on Pm-3m Ca₃PN(110)", "family": "junctions of semiconductors and insulators", "design": {"substrate": "Ca3PN", "film": "RuTe2", "fit": 1}, "method": "One abrupt interface between two stoichiometric slabs in vacuum, at 0 K, with the film strained to the substrate. Indices are on the axes of each space group's standard setting. Each crystal was relaxed beforehand in r²SCAN+rVV10 in VASP. The learned potential PET-MAD ranked its faces and endings, and with D3 chose the arrangement, and but for magnetic metals and some other magnets set the film's thinning and inner displacements and each slab's far face, which DFT holds as they are. r²SCAN+rVV10 in our DFT code (PAW, 480 eV, dipole correction) relaxed up to 6 Å on each side of the interface, and the same atoms of each slab alone, for up to three pairs of endings. The values are those of the pair with the highest work of separation less the cost of its two cuts, which is the potential's less what the bare slabs gain in DFT. Band edges are those of the unstrained bulk crystals in HSE06, plus any spin–orbit shift from r²SCAN in VASP, lined up by the atoms' potentials in each slab's middle, and followed to the interface along any field there.", "check_against_measurements": {"summary": "The valence offsets were compared with published measurements on 103 pairs, whatever face was measured, and the conduction offsets on 40, many of them derived from measured gaps. They were 0.91 and 0.93 eV off (root mean square). Half of the valence offsets were within 0.38 eV, but 19 missed by over 1 eV, and the worst by 3.9 eV. Sorted afterwards, those with a face that is said to be made neutral by a partly filled plane, or with a warning of a field, did no better than predicting no change, and those with a gap of over 6 eV were about 1.2 eV off. The work and the dipole are unchecked. About a fifth of the library was added after this comparison: most of its magnets, ordered alloys and semimetals, every crystal of over 24 atoms, and those with Pr, Nd or a noble gas.", "properties": {"valence offset": {"bar": "missed, with a mean error in a change of 0.92 eV, against a bar of 0.35 and 1.76 for predicting no change", "least_change_taken_as_resolved": "0.95 eV"}, "conduction offset": {"bar": "missed, with a mean error in a change of 0.70 eV, against a bar of 0.35 and 1.42 for predicting no change", "least_change_taken_as_resolved": "0.95 eV"}}}, "warnings": ["Nothing tests how far the two crystals would react in time, or whether this interface could be grown. Other faces, endings or oxygen contents can give very different values."], "caution": "Some of these results are doubtful; see the notes after them.", "substrate": {"formula": "Ca3PN", "space_group": "Pm-3m", "lattice_lengths_A": [4.697, 4.697, 4.697], "face": "(110)", "cells_in_the_ending": 1, "outer_planes_before_relaxing": "Ca, CaPN at 1.7 Å (the cut goes through a plane of Ca₂, and leaves it partly filled, with Ca)", "on_the_relaxed_bare_face": "each element's outermost atom lies at a depth of 0.0 Å for Ca, 1.0 Å for N and 1.3 Å for P", "hse06_gap_eV": 1.62, "r2scan_rvv10_gap_without_spin_orbit_coupling_eV": 1.11, "spin_orbit_coupling_included": false, "bare_ionisation_energy_eV": 2.17, "bare_electron_affinity_eV": 0.55}, "film": {"formula": "RuTe2", "space_group": "Pa-3", "lattice_lengths_A": [6.417, 6.417, 6.417], "face": "(110)", "cells_in_the_ending": 1, "outer_planes_before_relaxing": "Te, Ru₂Te₂ at 1.1 Å, Te₂ at 2.3 Å (the cut goes through a plane of Te₂, and leaves it partly filled, with Te)", "on_the_relaxed_bare_face": "each element's outermost atom lies at a depth of 0.0 Å for Te and 1.2 Å for Ru", "note": "The lattice lengths are the unstrained crystal's, and the bare levels the strained film's.", "hse06_gap_eV": 0.7, "r2scan_rvv10_gap_without_spin_orbit_coupling_eV": 0.26, "spin_orbit_coupling_included": true, "bare_ionisation_energy_eV": 5.66, "bare_electron_affinity_eV": 4.96}, "fit": "1 cell of RuTe₂(110) on 2 of Ca₃PN(110), with [001] along [1-10], in 62.4 Å² and 130 atoms; the film is strained by +3.5% and +3.5% in the plane and −1.8% along its normal", "values": {"valence_offset_eV": -0.91, "conduction_offset_eV": -1.83, "work_of_separation_J_per_m2": 1.19, "shortest_distance_across_A": 2.12, "interface_dipole_eV": 2.58, "alignment": "a broken gap (type III), with the lower conduction edge in RuTe₂ and the higher valence edge in Ca₃PN"}, "standard_errors": {"valence_offset_eV": 0.2, "conduction_offset_eV": 0.2, "interface_dipole_eV": 0.2}, "definitions": {"valence_offset_eV": "The film's valence edge less the substrate's.", "conduction_offset_eV": "The film's conduction edge less the substrate's.", "work_of_separation_J_per_m2": "The energy to part the interface into two relaxed slabs, with the film still strained.", "shortest_distance_across_A": "The shortest distance between an atom of the substrate and one of the film.", "interface_dipole_eV": "How far joining raises the film's levels against the substrate's, from where a common vacuum level puts them.", "standard_errors": "Rough allowances for tied endings, a field in a slab, charge in r²SCAN's bands or a semimetal's gap on the k-mesh. They aren't statistical, and leave out the method's own error."}, "search": ["the learned potential PET-MAD, with D3's dispersion, relaxed 32 placings, and has a work of separation of 1.36 J/m² for this one", "Ca₃PN ends, before relaxing and in one cell of its face, in Ca, CaPN at 1.7 Å (the cut goes through a plane of Ca₂, and leaves it partly filled, with Ca)", "RuTe₂ ends, before relaxing and in one cell of its face, in Te, Ru₂Te₂ at 1.1 Å, Te₂ at 2.3 Å (the cut goes through a plane of Te₂, and leaves it partly filled, with Te)"], "other_endings": [], "bonding": "shortest distance across 2.12 Å (Te–N, the film's atom first); contacts within 1.17 times their covalent radii and 0.7 Å of both atoms' shortest: Te–N 1.6 per nm² at 2.12 Å, Te–Ca 8.0 per nm² at 2.99–3.52 Å, Ru–Ca 4.8 per nm² at 3.11–3.61 Å", "structure": {"cell_A": [[0.0, 6.643, 0.0], [-9.395, 0.0, 0.0], [0.0, 0.0, 60.48]], "symbols": "Ca Ca P N Ca Ca Ca P N Ca Ca Ca P N Ca Ca Ca P N Ca Ca Ca P N Ca Ca Ca P N Ca Ca Ca P N Ca Ca Ca P N Ca Ca Ca P N Ca Ca Ca P N Ca Ca Ca P N Ca Ca Ca P N Ca Ca Ca P N Ca Ca Ca P N Ca Te Ru Ru Te Te Te Te Ru Ru Te Te Te Te Ru Ru Te Te Te Te Ru Ru Te Te Te Te Ru Ru Te Te Te Te Ru Ru Te Te Te Te Ru Ru Te Te Te Te Ru Ru Te Te Te Te Ru Ru Te Te Te Te Ru Ru Te Te Te", "substrate_atoms": 70, "positions_from_the_learned_potential_A": [[-2.35, 5.43, 7.56], [-4.7, 3.08, 8.59], [-4.7, 6.52, 8.9], [-2.35, 3.47, 8.62], [-2.35, 1.42, 10.08], [-2.35, 4.7, 10.58], [-4.7, 0.04, 11.98], [-4.7, 3.27, 12.05], [-2.35, 6.62, 11.97], [-2.35, 4.98, 13.63], [-2.35, 1.66, 13.63], [-4.7, 3.32, 15.29], [-4.7, 0.0, 15.29], [-2.35, 3.32, 15.29], [-2.35, 1.66, 16.95], [-2.35, 4.98, 16.95], [-4.7, 0.0, 18.61], [-4.7, 3.32, 18.61], [-2.35, 0.0, 18.61], [-2.35, 4.98, 20.27], [-2.35, 1.66, 20.27], [-4.7, 3.32, 21.93], [-4.7, 0.0, 21.93], [-2.35, 3.32, 21.93], [-2.35, 1.66, 23.59], [-2.35, 4.98, 23.59], [-4.7, 0.25, 25.18], [-4.76, 3.31, 24.99], [-2.37, 6.63, 25.22], [-2.73, 4.72, 26.65], [-2.19, 1.42, 27.14], [-4.49, 2.71, 29.19], [-4.68, 6.58, 28.15], [-2.4, 3.45, 28.52], [-2.48, 5.42, 29.73], [-7.05, 5.43, 7.56], [-0.0, 3.08, 8.59], [-0.01, 6.52, 8.9], [-7.05, 3.47, 8.62], [-7.05, 1.42, 10.08], [-7.05, 4.7, 10.58], [-0.0, 0.04, 11.98], [-0.01, 3.27, 12.05], [-7.05, 6.62, 11.97], [-7.05, 4.98, 13.63], [-7.05, 1.66, 13.63], [0.0, 3.32, 15.29], [0.0, 0.0, 15.29], [-7.05, 3.32, 15.29], [-7.05, 1.66, 16.95], [-7.05, 4.98, 16.95], [0.0, 0.0, 18.61], [0.0, 3.32, 18.61], [-7.05, 0.0, 18.61], [-7.05, 4.98, 20.27], [-7.05, 1.66, 20.27], [0.0, 3.32, 21.93], [0.0, 0.0, 21.93], [-7.05, 3.32, 21.93], [-7.05, 1.66, 23.59], [-7.05, 4.98, 23.59], [-9.39, 6.47, 25.29], [-9.39, 3.28, 25.17], [-7.02, 6.61, 25.26], [-6.75, 4.8, 26.81], [-7.14, 1.43, 27.14], [-0.08, 3.56, 28.42], [-9.34, 6.46, 28.18], [-7.0, 3.46, 28.77], [-6.75, 5.75, 29.98], [-0.69, 6.06, 52.92], [-7.8, 6.34, 51.71], [-2.89, 6.25, 51.66], [-8.82, 2.25, 51.93], [-6.58, 4.02, 51.88], [-5.31, 0.61, 50.91], [-2.99, 3.82, 50.85], [-0.67, 3.03, 49.67], [-5.33, 3.07, 49.68], [-8.9, 5.47, 49.6], [-1.81, 0.58, 49.61], [-7.69, 2.19, 48.6], [-5.34, 5.53, 48.56], [-3.0, 6.36, 47.44], [-7.7, 6.36, 47.44], [-4.17, 2.19, 47.45], [-1.84, 3.89, 47.43], [-0.65, 0.56, 46.34], [-7.7, 3.88, 46.31], [-5.35, 3.04, 45.21], [-0.66, 3.04, 45.21], [-4.19, 5.52, 45.21], [-6.52, 0.56, 45.22], [-3.01, 2.2, 44.12], [-0.66, 5.52, 44.08], [-7.7, 6.36, 42.98], [-3.0, 6.36, 42.98], [-8.87, 2.19, 42.99], [-6.54, 3.89, 42.98], [-5.35, 0.56, 41.89], [-3.01, 3.88, 41.85], [-0.66, 3.04, 40.75], [-5.35, 3.04, 40.75], [-8.89, 5.52, 40.75], [-1.82, 0.56, 40.76], [-7.7, 2.2, 39.66], [-5.35, 5.52, 39.62], [-3.0, 6.36, 38.53], [-7.7, 6.36, 38.53], [-4.17, 2.19, 38.53], [-1.84, 3.89, 38.52], [-0.65, 0.56, 37.43], [-7.7, 3.88, 37.39], [-5.34, 3.03, 36.31], [-0.66, 3.03, 36.31], [-4.18, 5.51, 36.29], [-6.51, 0.56, 36.28], [-3.01, 2.17, 35.24], [-0.66, 5.52, 35.18], [-7.71, 6.36, 34.07], [-3.0, 6.38, 34.1], [-8.84, 2.18, 34.1], [-6.53, 3.92, 34.1], [-5.33, 0.41, 32.81], [-3.0, 3.94, 32.9], [-0.64, 3.05, 32.0], [-5.29, 2.94, 32.1], [-9.05, 5.48, 31.92], [-1.81, 0.76, 31.93], [-7.37, 2.4, 30.58]], "relaxed_positions_A": [[-2.35, 5.43, 7.56], [-4.7, 3.08, 8.59], [-4.7, 6.52, 8.9], [-2.35, 3.47, 8.62], [-2.35, 1.42, 10.08], [-2.35, 4.7, 10.58], [-4.7, 0.04, 11.98], [-4.7, 3.27, 12.05], [-2.35, 6.62, 11.97], [-2.35, 4.98, 13.63], [-2.35, 1.66, 13.63], [-4.7, 3.32, 15.29], [-4.7, 0.0, 15.29], [-2.35, 3.32, 15.29], [-2.35, 1.66, 16.95], [-2.35, 4.98, 16.95], [-4.7, 0.0, 18.61], [-4.7, 3.32, 18.61], [-2.35, 0.0, 18.61], [-2.35, 4.98, 20.27], [-2.35, 1.66, 20.27], [-4.7, 3.32, 21.93], [-4.7, 0.0, 21.93], [-2.35, 3.32, 21.93], [-2.35, 1.66, 23.59], [-2.35, 4.98, 23.59], [-4.7, 0.22, 25.2], [-4.75, 3.29, 25.06], [-2.36, 6.61, 25.24], [-2.7, 4.72, 26.68], [-2.19, 1.42, 27.14], [-4.53, 2.71, 29.12], [-4.67, 6.57, 28.16], [-2.39, 3.45, 28.59], [-2.49, 5.42, 29.77], [-7.05, 5.43, 7.56], [-0.0, 3.08, 8.59], [-0.01, 6.52, 8.9], [-7.05, 3.47, 8.62], [-7.05, 1.42, 10.08], [-7.05, 4.7, 10.58], [-0.0, 0.04, 11.98], [-0.01, 3.27, 12.05], [-7.05, 6.62, 11.97], [-7.05, 4.98, 13.63], [-7.05, 1.66, 13.63], [0.0, 3.32, 15.29], [0.0, 0.0, 15.29], [-7.05, 3.32, 15.29], [-7.05, 1.66, 16.95], [-7.05, 4.98, 16.95], [0.0, 0.0, 18.61], [0.0, 3.32, 18.61], [-7.05, 0.0, 18.61], [-7.05, 4.98, 20.27], [-7.05, 1.66, 20.27], [0.0, 3.32, 21.93], [0.0, 0.0, 21.93], [-7.05, 3.32, 21.93], [-7.05, 1.66, 23.59], [-7.05, 4.98, 23.59], [-9.39, 6.49, 25.28], [-9.37, 3.28, 25.24], [-7.03, 6.61, 25.27], [-6.8, 4.81, 26.81], [-7.14, 1.45, 27.1], [-0.08, 3.55, 28.47], [-9.32, 6.47, 28.21], [-7.01, 3.47, 28.84], [-6.73, 5.74, 29.94], [-0.71, 6.16, 52.87], [-7.82, 6.43, 51.65], [-2.91, 6.34, 51.61], [-8.84, 2.34, 51.88], [-6.6, 4.11, 51.83], [-5.33, 0.71, 50.86], [-3.01, 3.92, 50.79], [-0.69, 3.12, 49.62], [-5.35, 3.16, 49.63], [-8.92, 5.56, 49.55], [-1.83, 0.67, 49.56], [-7.71, 2.28, 48.54], [-5.36, 5.62, 48.51], [-3.02, 6.45, 47.39], [-7.72, 6.45, 47.39], [-4.19, 2.28, 47.39], [-1.86, 3.99, 47.38], [-0.67, 0.65, 46.29], [-7.72, 3.97, 46.26], [-5.37, 3.13, 45.16], [-0.68, 3.13, 45.16], [-4.21, 5.61, 45.15], [-6.54, 0.66, 45.16], [-3.03, 2.29, 44.07], [-0.68, 5.61, 44.02], [-7.72, 6.45, 42.93], [-3.02, 6.45, 42.93], [-8.89, 2.28, 42.94], [-6.56, 3.99, 42.92], [-5.37, 0.65, 41.83], [-3.03, 3.97, 41.8], [-0.68, 3.13, 40.7], [-5.37, 3.13, 40.7], [-8.91, 5.61, 40.7], [-1.84, 0.66, 40.71], [-7.72, 2.29, 39.61], [-5.37, 5.61, 39.57], [-3.02, 6.45, 38.47], [-7.72, 6.45, 38.48], [-4.19, 2.28, 38.48], [-1.86, 3.99, 38.47], [-0.67, 0.65, 37.38], [-7.72, 3.97, 37.34], [-5.36, 3.13, 36.25], [-0.69, 3.13, 36.24], [-4.2, 5.6, 36.23], [-6.53, 0.66, 36.23], [-3.02, 2.27, 35.18], [-0.67, 5.62, 35.12], [-7.74, 6.42, 34.01], [-3.0, 6.48, 34.02], [-8.89, 2.28, 34.03], [-6.57, 4.0, 34.08], [-5.35, 0.5, 32.76], [-2.99, 4.02, 32.85], [-0.64, 3.14, 31.87], [-5.34, 3.02, 32.1], [-9.04, 5.57, 31.83], [-1.8, 0.84, 31.87], [-7.46, 2.45, 30.65]], "largest_force_eV_per_A": 0.099}, "notes_on_the_results": {"warnings": ["Ca₃PN's bare levels, and so the dipole, are those of its partly filled plane, and may be far from a real surface's. So may the line-up, where the crystals hardly bond.", "The slab of RuTe₂ carries a field, by which its levels are put 0.15 eV lower at the interface than in its middle. The values are less sure for that.", "Alone, the slab of RuTe₂ has states deep in its gap, as a face that isn't fully reconstructed does. Its bare levels, the dipole and the work may therefore be far from a real surface's, and so may the line-up where the crystals hardly bond.", "In r²SCAN's narrower gaps the two crystals' bands overlap, so charge that passes between them may make the offsets too small."]}, "run_times": ["structure search with the learned potential PET-MAD and D3 (130 atoms): 352 s on 16 vCPUs (AMD EPYC).", "r²SCAN+rVV10 potentials and edges of a bulk crystal in our DFT code, 2 runs (5 to 12 atoms): 4 to 9 s each on 16 vCPUs (AMD EPYC).", "HSE06 band edges of a bulk crystal in our DFT code, 2 runs (5 to 12 atoms): 7 to 16 s each on 16 vCPUs (AMD EPYC, Intel Xeon).", "r²SCAN+rVV10 relaxation of a slab in our DFT code, 3 runs (60 to 130 atoms): 84 to 1,652 s each on 16 vCPUs (AMD EPYC).", "r²SCAN+rVV10 single point of a slab in our DFT code, 3 runs (60 to 130 atoms): 30 to 390 s each on 16 vCPUs (AMD EPYC)."]}